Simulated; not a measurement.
{"formula": "Sr6Se5", "space_group": "C2/m", "property": "band gap", "method": {"name": "HSE06, without phonons or spin–orbit coupling, but for the values that name the coupling", "program": "dft"}, "notes": ["HSE06's band edges were sought on its k-mesh, at points where the ground state's bands lie at or near their edges, and where its own levels pointed to a narrower gap. So a place that symmetry doesn't fix is usually taken from those bands, and is only rough.", "Coordinates of k are in the reciprocal axes of the conventional cell."], "values": {"band_gap_eV": 0.71, "gap_type": "indirect", "valence_top_at": "near k = (0.39, 0, 0.28)", "conduction_bottom_at": "zone-boundary point k = (0, 1, 0)", "least_direct_gap_eV": 0.78, "least_direct_gap_at": "zone-boundary point k = (0, 1, 0)", "band_gap_with_spin_orbit_eV": 0.71}, "structure": {"cell": {"a": 7.625, "b": 13.206, "c": 7.627, "beta": 109.5}, "sites": [["Sr", "4i", 0.252, 0, 0.7492], ["Sr", "8j", 0.2482, 0.3346, 0.7484], ["Se", "2a", 0, 0, 0], ["Se", "4g", 0, 0.3322, 0], ["Se", "4h", 0, 0.1665, 0.5]], "relaxed_in": "r²SCAN+rVV10", "starting_structure": "a guess, made by putting other elements into a known structure and scaling its cell"}, "ground_state": {"method": "r²SCAN+rVV10", "program": "dft", "energy_above_hull_meV_per_atom": 43, "band_gap_eV": 0.41, "magnetic_order": "none"}, "notes_on_the_results": {"notes": ["Spin–orbit coupling doesn't change the gap in r²SCAN on this structure, and so is taken not to change HSE06's."], "on_the_method": {"known_error": "In our tests on 27 semiconductors to which it gave under 1 eV, HSE06 missed the measured gap by 0.2 eV on average."}}, "run_times": {"this_property": ["HSE06 single point with band energies (11 atoms, 36 k-points, bands at 5 k-points): 37 s on 16 vCPUs (AMD EPYC).", "r²SCAN single point, 2 runs (11 atoms): 12 s (3×3×3 k-mesh) and 17 s (96 k-points) on 4 vCPUs (AMD EPYC).", "r²SCAN single point with band energies, 2 runs (11 atoms, 4×4×4 k-mesh): 10 s (bands at 45 k-points) and 15 s (bands at 95 k-points) on 16 vCPUs (AMD EPYC).", "r²SCAN+SOC single point with band energies (11 atoms, 36 k-points, with a search for the band edges over many further k-points): 20 s on 16 vCPUs (AMD EPYC).", "Together these used 24 vCPU-minutes.", "Of these, the runs added for a study of the band edges with spin–orbit coupling (methods run: r²SCAN, r²SCAN+SOC) used 14 vCPU-minutes.", "A calculation may also rest on runs that weren't added for it."]}}